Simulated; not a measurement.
{"series": "Ordered monolayers: R = biphenyl-4-yl; α-quartz SiO₂(0001) with 9.7 geminal silanols per nm²; 3.25 molecules per nm²", "what_changes": "the head", "about": "These values are gathered from the members' own records, and the series may have further members that aren't given here. A pair of members is compared in the methods that have both. The methods disagree on it if two put it in opposite orders, each by more than any stated margin, and it's otherwise too close to tell if one is within that margin. Signs are counted likewise. A percentage is null where the mean size is within the margin. Agreement between methods doesn't show that they're right.", "quantities": [{"quantity": "the energy of the equation, per molecule, in eV", "methods_and_checks": ["Plane-wave PAW DFT in VASP 6.6.1, at 0 K with no vibrations. rev-vdW-DF2 relaxed the structures, and r²SCAN+rVV10, optB88-vdW and BEEF-vdW are single points on those. These calculations missed our marks against measured monolayers, as their changes of work function are off by 69 to 87%, mostly too negative, and their energies are unchecked. A second, harder search of 55 random layers found a packing over 0.1 eV lower for 3 of them, by up to 0.3 eV (16%). It moved their changes of work function, which depend strongly on the packing, by about 0.14 eV (12%) on average, and by up to 1.6 eV."], "members": [{"member": "O–H* + R–Si(OH)₃ → O–Si(OH)₂R* + H₂O", "rev-vdW-DF2": -1.03, "r²SCAN+rVV10": -1.11, "optB88-vdW": -1.39, "BEEF-vdW": -0.69}, {"member": "O–H* + R–SiMe₂(NMe₂) → O–SiMe₂R* + HNMe₂", "note": "This layer is overcrowded: in rev-vdW-DF2 that of 2.44 per nm², at -0.95 eV a molecule, is lower even per area.", "rev-vdW-DF2": -0.44, "r²SCAN+rVV10": -0.56, "optB88-vdW": -0.83, "BEEF-vdW": -0.1}], "agreement": {"margin": 0.1, "all methods": {"on_each_member's_sign": {"agree": 1, "disagree": 0, "too_close_to_tell": 1}, "on_each_pair's_order": {"agree": 1, "disagree": 0}}, "r²SCAN+rVV10 against rev-vdW-DF2": {"on_each_member's_sign": {"agree": 2, "disagree": 0}, "on_each_pair's_order": {"agree": 1, "disagree": 0}, "mean_difference": -0.1, "mean_absolute_difference_as_percent_of_the_mean_size": 13.6, "mean_absolute_difference_in_changes_between_members_as_percent_of_their_mean_size": 6.8}, "optB88-vdW against rev-vdW-DF2": {"on_each_member's_sign": {"agree": 2, "disagree": 0}, "on_each_pair's_order": {"agree": 1, "disagree": 0}, "mean_difference": -0.375, "mean_absolute_difference_as_percent_of_the_mean_size": 51.0, "mean_absolute_difference_in_changes_between_members_as_percent_of_their_mean_size": 5.1}, "BEEF-vdW against rev-vdW-DF2": {"on_each_member's_sign": {"agree": 1, "disagree": 0, "too_close_to_tell": 1}, "on_each_pair's_order": {"agree": 1, "disagree": 0}, "mean_difference": 0.34, "mean_absolute_difference_as_percent_of_the_mean_size": 46.3, "mean_absolute_difference_in_changes_between_members_as_percent_of_their_mean_size": 0.0}}}, {"quantity": "the change of work function, in eV", "methods_and_checks": ["Plane-wave PAW DFT in VASP 6.6.1, at 0 K with no vibrations. rev-vdW-DF2 relaxed the structures, and r²SCAN+rVV10, optB88-vdW and BEEF-vdW are single points on those. These calculations missed our marks against measured monolayers, as their changes of work function are off by 69 to 87%, mostly too negative, and their energies are unchecked. A second, harder search of 55 random layers found a packing over 0.1 eV lower for 3 of them, by up to 0.3 eV (16%). It moved their changes of work function, which depend strongly on the packing, by about 0.14 eV (12%) on average, and by up to 1.6 eV."], "members": [{"member": "O–H* + R–Si(OH)₃ → O–Si(OH)₂R* + H₂O", "rev-vdW-DF2": -1.04, "r²SCAN+rVV10": -1.04, "optB88-vdW": -1.04, "BEEF-vdW": -1.02}, {"member": "O–H* + R–SiMe₂(NMe₂) → O–SiMe₂R* + HNMe₂", "note": "This layer is overcrowded: in rev-vdW-DF2 that of 2.44 per nm², at -0.95 eV a molecule, is lower even per area.", "rev-vdW-DF2": -1.57, "r²SCAN+rVV10": -1.58, "optB88-vdW": -1.58, "BEEF-vdW": -1.55}], "agreement": {"margin": 0.3, "all methods": {"on_each_member's_sign": {"agree": 2, "disagree": 0}, "on_each_pair's_order": {"agree": 1, "disagree": 0}}, "r²SCAN+rVV10 against rev-vdW-DF2": {"on_each_member's_sign": {"agree": 2, "disagree": 0}, "on_each_pair's_order": {"agree": 1, "disagree": 0}, "mean_difference": -0.005, "mean_absolute_difference_as_percent_of_the_mean_size": 0.4, "mean_absolute_difference_in_changes_between_members_as_percent_of_their_mean_size": 1.9}, "optB88-vdW against rev-vdW-DF2": {"on_each_member's_sign": {"agree": 2, "disagree": 0}, "on_each_pair's_order": {"agree": 1, "disagree": 0}, "mean_difference": -0.005, "mean_absolute_difference_as_percent_of_the_mean_size": 0.4, "mean_absolute_difference_in_changes_between_members_as_percent_of_their_mean_size": 1.9}, "BEEF-vdW against rev-vdW-DF2": {"on_each_member's_sign": {"agree": 2, "disagree": 0}, "on_each_pair's_order": {"agree": 1, "disagree": 0}, "mean_difference": 0.02, "mean_absolute_difference_as_percent_of_the_mean_size": 1.5, "mean_absolute_difference_in_changes_between_members_as_percent_of_their_mean_size": 0.0}}}]}